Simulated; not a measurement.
{"formula": "Rb5GdCr4O16", "space_group": "P2/m", "property": "orbital make-up of the electronic states", "method": {"name": "r²SCAN, with Löwdin's projections of the states", "program": "our DFT code", "known_error": "In our tests on 61 crystals, our DFT code and VASP agreed within 0.05 eV on a centre and 1 point on a share nine times in ten, but another choice of orbitals often changes a share by 10 to 60% of itself, and typically moves a centre by 0.1 eV, or by 0.3 for an early metal's d and 0.7 for a metal's p."}, "notes": ["Our DFT code projects the states on free atoms' orbitals, made orthogonal by Löwdin's method, and our own script averages over energy, so counts and shares are approximate.", "A shell's centre is the mean energy of the middle 80% of its filled states, over all its element's atoms, and its marks are the means around their 10% and 90% points. Its count includes its share of the bonds, so a formally empty shell has one too.", "What a shell has below the lowest energy that is counted, as in the 2s bands of N, O and F, is left out, so its count can be short.", "r²SCAN puts Gd's filled 4f states about 3 eV too high, and its empty ones too low.", "Energies are from the valence-band top, and states are counted down to −12 eV, or −17 for Rb 4p. A shell may have gaps between its marks, so its centre is a mean and needn't be a level. Weight in a distant band can pull a mark far out, and the centre too.", "The shares of the highest filled and the lowest empty state are means over any states that are degenerate with them. Those within 0.3 eV can differ, since a flatter band nearby can outweigh that state.", "The rest of the states lies in shells that aren't named, such as most elements' outer s, or in no orbital, as between the atoms. Most metals' empty p shells aren't projected on, so their neighbours' counts and shares take in part of that weight.", "The d shell of Gd is wide enough to take in part of the neighbours' states, so its weight in the filled states can be too high.", "These states are calculated without spin–orbit coupling, which would split Gd 4f and Rb 4p.", "The remaining notes are on the crystal's structure and ground state.", "The gap in r²SCAN is typically 20 to 30% too narrow, by our tests.", "r²SCAN can choose the wrong magnetic order, or give one to a crystal that really has none."], "caution": "The crystal's structure or ground state is in some doubt; see the notes after the results.", "values": {"filled_shells": {"Rb 4p": {"electrons_per_atom": 6.0, "centre_eV": -8.44, "lower_mark_eV": -9.0, "upper_mark_eV": -7.8}, "Gd 5d": {"electrons_per_atom": 1.1, "centre_eV": -2.92, "lower_mark_eV": -4.3, "upper_mark_eV": -1.0}, "Gd 4f": {"electrons_per_atom": 7.1, "centre_eV": -2.77, "lower_mark_eV": -3.2, "upper_mark_eV": -2.2}, "Cr 3d": {"electrons_per_atom": 3.9, "centre_eV": -3.6, "lower_mark_eV": -4.2, "upper_mark_eV": -3.0}, "O 2p": {"electrons_per_atom": 4.7, "centre_eV": -2.03, "lower_mark_eV": -3.9, "upper_mark_eV": -0.4}}, "shares_within_0.3_eV_of_the_valence_band_top_percent": {"O 2p": 98, "the rest": 1}, "shares_within_0.3_eV_of_the_conduction_band_bottom_percent": {"Cr 3d": 53, "O 2p": 38, "Gd 5d": 2, "Gd 4f": 1, "the rest": 6}, "shares_of_the_highest_filled_state_percent": {"O 2p": 99, "the rest": 1}, "shares_of_the_lowest_empty_state_percent": {"Cr 3d": 53, "O 2p": 33, "Gd 5d": 4, "the rest": 10}, "other_spins_edge_below_the_valence_band_top_eV": 0.0, "other_spins_edge_above_the_conduction_band_bottom_eV": 0.03, "top_and_bottom_have_opposite_spins": false}, "structure": {"cell": {"a": 8.018, "b": 5.869, "c": 9.696, "beta": 109.68}, "sites": [["Rb", "1a", 0, 0, 0], ["Rb", "2m", 0.4073, 0, 0.8032], ["Rb", "2n", 0.122, 0.5, 0.7079], ["Gd", "1h", 0.5, 0.5, 0.5], ["Cr", "2m", 0.2095, 0, 0.3989], ["Cr", "2n", 0.2999, 0.5, 0.1035], ["O", "2m", -0.0048, 0, 0.3257], ["O", "2m", 0.2945, 0, 0.272], ["O", "2n", 0.1274, 0.5, 0.1543], ["O", "2n", 0.4824, 0.5, 0.2568], ["O", "4o", 0.2802, 0.2353, 0.5002], ["O", "4o", 0.2981, 0.2762, 0.0034]], "relaxed_in": "r²SCAN", "starting_structure": "a guess, made by putting other elements into another crystal's structure, and relaxing or resizing it with learned potentials"}, "ground_state": {"method": "r²SCAN", "program": "our DFT code", "energy_above_hull_meV_per_atom": 0, "magnetic_order": "ferromagnetic", "kind_of_order_is_decided_in_this_method": false}, "notes_on_the_results": {"notes": ["The highest energy at which Rb 4p holds most of the states is −7.78 eV, and the next band begins 3.25 eV above that.", "The remaining notes are on the crystal's structure and ground state.", "The magnetic order is undecided, since the lowest states are too close to rank with confidence."]}, "run_times": {"this_property": ["Our DFT code, r²SCAN single point with density of states (26 atoms, 60 k-points, 480-point k-mesh for the density of states, spin-polarised): 4.8 min on 16 vCPUs (Intel Xeon)."]}}